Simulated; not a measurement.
{"formula": "CaRhB", "space_group": "P4/nmm", "property": "plasma frequency and Fermi velocity", "method": {"name": "r²SCAN+rVV10", "program": "The DFT code and BoltzTraP2 26.3.1", "known_error": "In our tests on 28 metals, its plasma frequencies missed the measured ones by 13% in the median and were mostly too high, most of all in the magnets Fe and FeSn, at 1.7 and 2.6 times the measured."}, "notes": ["BoltzTraP2 interpolated the bands from 15840 irreducible k-points. The sums over the Fermi surface are at 300 K, without spin–orbit coupling. The plasma frequency is Drude's, unscreened. All electrons are taken to have one mean free path λ, which isn't calculated. Correlations that make electrons heavier are left out."], "caution": "The crystal's structure or ground state is in some doubt; see the notes after the results.", "structure": {"origin_choice": 2, "cell": {"a": 3.829, "c": 7.95}, "sites": [["Ca", "2c", 0.25, 0.25, 0.2977], ["Rh", "2a", 0.75, 0.25, 0], ["B", "2c", 0.25, 0.25, 0.8868]], "relaxed_in": "r²SCAN+rVV10", "starting_structure": "a guess, made by putting other elements into a structure that a learned potential had relaxed, and scaling its cell"}, "values": {"plasma_frequency_eV": 1.76, "rms_fermi_velocity_1e5_m_per_s": 3.8, "resistivity_times_mean_free_path_1e-16_ohm_m2": 64.6, "lowest_plasma_frequency_eV": 1.47, "highest_plasma_frequency_eV": 1.89, "resistivity_times_mean_free_path_along_best_axis_1e-16_ohm_m2": 55.7, "resistivity_times_mean_free_path_along_worst_axis_1e-16_ohm_m2": 94.8}, "ground_state": {"method": "r²SCAN+rVV10", "program": "dft", "energy_above_hull_meV_per_atom": 51, "magnetic_order": "none"}, "notes_on_the_results": {"notes": ["The plasma frequency is 1.89 eV in the ab plane and 1.47 along c, with a root mean square of 1.76. On their own k-mesh, these sums have 0.16 states per eV and atom at the Fermi level.", "The resistivity times λ is 55.7 × 10⁻¹⁶ Ω m² in the ab plane and 94.8 along c, with a harmonic mean of 64.6.", "The remaining notes are on the crystal's structure and ground state.", "The ground state's bands, in r²SCAN+rVV10, touch or overlap only slightly, and that functional can close a real gap."]}, "run_times": {"this_property": ["r²SCAN+rVV10 single point with band energies, 2 runs (6 atoms, 384 k-points): 10 s (bands at 72 k-points) and 10 s (bands at 175 k-points) on 4 vCPUs (AMD EPYC).", "r²SCAN+rVV10 single point with band energies, 20 runs (6 atoms, 384 k-points): from 7 s (bands at 320 k-points) to 20 s (bands at 2,500 k-points) on 16 vCPUs, summing to 4.0 min.", "BoltzTraP2, band interpolation and Boltzmann transport, 5 runs (6 atoms, 4 bands): from 3 s (72 irreducible k-points) to 65 s (2,763 irreducible k-points) on 4 vCPUs (AMD EPYC), summing to 87 s.", "BoltzTraP2, band interpolation and Boltzmann transport, 2 runs (6 atoms, 4 bands): 8.1 min (7,500 irreducible k-points) and 23 min (15,840 irreducible k-points) on 32 vCPUs.", "Together these used 18 vCPU-hours."]}}